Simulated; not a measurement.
{"series": "Thermal ALD on Mo₃Si(110) with SiH2Cl2", "what_changes": "the metal's precursor", "about": "These values are gathered from the members' own records, and the series may have further members that aren't given here. A pair of members is compared in the methods that have both. The methods disagree on it if two put it in opposite orders, each by more than any stated margin, and it's otherwise too close to tell if one is within that margin. Signs are counted likewise. A percentage is null where the mean size is within the margin. Agreement between methods doesn't show that they're right.", "quantities": [{"quantity": "the lowest temperature at which the precursor by itself goes on depositing its metal, or a carbide, nitride, oxide or phosphide of it, in K", "methods_and_checks": ["Our own mean-field simulations of thermal ALD on one face of the film, every 25 °C from 50 to 650 °C, with rate constants from plane-wave DFT: rev-vdW-DF2's structures and vibrations, and each functional's single points. Doses are 10 Pa of the precursor for 2 s and 100 Pa of each co-reactant for 10 s. optB88-vdW is close kin to rev-vdW-DF2, and RPBE has no dispersion, which can give a molecule a false barrier to landing. The model has only the film's own surface and buries free carbon only where a quantity says so, so it can miss the decomposition that ends a real window. It assumes that by-products never return, so that an uphill cycle can run, that a dose of Si or B limits itself, and that just one layer of a compound film can react in a cycle, and mixes freely. It also assumes that H and a co-reactant's own species don't crowd the precursor's, though in DFT's layers they do. Many windows rest on that, so a note gives rev-vdW-DF2's value with shared crowding where it differs. Each cycle has its own list of steps, whose choice can change a carbon-bearing precursor's growth hundreds of times, and decide whether there is any. A full layer can jam, since a step's products need their whole size in it, which can give a false lack of growth. Growth can be very sensitive to those sizes: making one residue 7% smaller cut one cycle's a hundredfold, and giving fragments that differ only in H their own sizes, in place of one, moved some onsets by over 200 K, in several functionals alike. Growth counts as the film's where it's near its composition, the precursor doesn't go on depositing with its residues, and no one foreign solid stays favoured, with over one atom a nm² of its foreign elements on the face, through all the doses (in unlimited growth, the precursor's) of the last cycle, or of most of the last ones where they swing. One usually is after some dose, so a real film may be impure. Growth doesn't count as self-limited where a longer dose of the precursor, or of a co-reactant with Al or Zn, was found to raise the deposit steeply, to several layers. All four functionals put every checked deposition from a halide, a carbonyl or RuO4 too far uphill, by about half of its enthalpy's mean size, so a lack of growth, or etching, may be false even where they agree. This model missed our pass mark against published processes (70% of each outcome right, and temperatures within 50 K, better than guessing their median and 75% in order). So did an earlier version, whose cases guided its changes. It ran at its own doses, on flat faces, and is fitted to no case, but wasn't built blind to any. Growth counted, self-limited or not, at any temperature that the paper tried, unless one foreign solid stayed favoured. The figures are rev-vdW-DF2's. Its new cases are too few for a pass. Of 6 processes that grew the metal, it grew it in 3, but all of those are just old cases with one more dose. In 6 that grew an oxide or a nitride, it grew no metal, but nothing else either. For 7 precursors, its temperatures of decomposition were a mean 219 K from the published ones (42% of the absolute temperature; +162 K with its sign), or 120 K (23%; +40 K) if their carbon can become graphite, against 85 K for guessing their median. Many of the published ones are only upper bounds, and one is disputed. On the old cases, which are no test of the changes, it grew the metal in 19 of the 24 that did (RPBE in 4, and rev-vdW-DF2 in 2 if every adsorbate crowds every other), and wrongly in 3 of the 11 that didn't. It was off by 78 K (16%; +58 K) in 18 lowest reported temperatures of growth, against 47 K for guessing, and by 267 K (50%; +255 K) in 8 of decomposition, or 126 K (24%; +37 K) with graphite, against 86 K. Temperatures outside 50 to 650 °C count as those ends, and without graphite 9 of the 15 precursors didn't decompose below 650 °C. Most of the processes that grew the metal burn the ligands of Ru, Rh or Ir, and none confirms the model's growth from a chloride, or of a silicide or an aluminide. The model also missed our pass mark on published processes for Co, Cu, Ni, Pt, W and four nitrides, with no silicide or aluminide among them. They were listed beforehand, but the model was then changed after runs on closely related cycles, and a few weren't calculated. In rev-vdW-DF2 it grew the metal in 13 of 15 that did (7 if every adsorbate crowds every other, and 4 in RPBE), though two of those were only a Cu precursor's own decomposition. The count stayed at 13 until more of nitrogen's steps were added, which made it 14, but that came after these results had been seen, so the gain is no test. It grew the metal in just 2 of 12 more that had been set aside as poorer tests. It grew a conducting nitride in 2 of 10 that did, and only from 450 °C. Of 28 that gave an oxide, another nitride or nothing, it wrongly grew the conductor in 11 (4 with that crowding), and nothing in 14. With O₂ or O₃ as the only co-reactant, all 12 processes of Co, Cu, Ni and W really gave oxides, but it gave the metal in 7. It was off by a mean 122 K (23% of the absolute temperature; +89 K with its sign) in 11 lowest reported temperatures of growth, most of all on the nitrides, against 79 K for guessing their median. In 11 temperatures of decomposition, many only bounds and none on Cu or Ni, it was off by 264 K (51%; +264 K), or 135 K (26%; +84 K) with graphite, against 66 K. Those figures count as 650 °C the 2 that didn't grow below that, and the 7 that didn't decompose (1 with graphite)."], "members": [{"member": "Mo((CH3)3CN)2(N(CH3)2)2", "note": "No temperature can be given in RPBE. With shared crowding, 523 K. Any metal from the precursor by itself grows at this compound face's rates, though it would soon cover the face, so such growth may be false. The precursor's carbon has no sink in the model's main runs, so any that stays shuts the face, and limits the growth by assumption. A lack of deposition by the precursor alone, or a window's upper end, is therefore no sign that it's stable. In the other limit, if its carbon can also become graphite with no barrier, which may be too easy, the precursor alone first goes on depositing at 250 °C in rev-vdW-DF2. Only bare C atoms and chains become graphite, so any other fragments can jam the face, and delay that by over 100 K. Near or below the simulated amounts of N*, DFT's layers rebuild the face or react, so their saturation is unsure, and a real face may go on reacting.", "rev-vdW-DF2": 548.0, "r²SCAN+rVV10": 623.0, "optB88-vdW": 573.0}, {"member": "Mo(C6H6)2", "note": "No temperature can be given in rev-vdW-DF2, r²SCAN+rVV10, optB88-vdW and RPBE. The precursor's carbon has no sink in the model's main runs, so any that stays shuts the face, and limits the growth by assumption. A lack of deposition by the precursor alone, or a window's upper end, is therefore no sign that it's stable. In the other limit, if its carbon can also become graphite with no barrier, which may be too easy, the precursor alone first goes on depositing at 300 °C in rev-vdW-DF2. Only bare C atoms and chains become graphite, so any other fragments can jam the face, and delay that by over 100 K."}, {"member": "Mo(CO)6", "note": "No temperature can be given in rev-vdW-DF2, r²SCAN+rVV10 and RPBE. Any metal from the precursor by itself grows at this compound face's rates, though it would soon cover the face, so such growth may be false. The precursor's carbon has no sink in the model's main runs, so any that stays shuts the face, and limits the growth by assumption. A lack of deposition by the precursor alone, or a window's upper end, is therefore no sign that it's stable. In the other limit, if its carbon can also become graphite with no barrier, which may be too easy, the precursor alone still stops up to 650 °C in rev-vdW-DF2. Other residues, or fragments that don't reach bare C, can still shut the face, so that is no sign of stability either.", "optB88-vdW": 873.0}, {"member": "Mo(N(CH3)2)4", "note": "No temperature can be given in RPBE. Any metal from the precursor by itself grows at this compound face's rates, though it would soon cover the face, so such growth may be false. At 150 °C in optB88-vdW the deposit rises in step with the precursor's dose, though the precursor alone deposits almost nothing. That run has only the shared steps, and may crowd the precursor's own O, N or Si differently, so either result may be false. The precursor's carbon has no sink in the model's main runs, so any that stays shuts the face, and limits the growth by assumption. A lack of deposition by the precursor alone, or a window's upper end, is therefore no sign that it's stable. In the other limit, if its carbon can also become graphite with no barrier, which may be too easy, the precursor alone first goes on depositing at 100 °C in rev-vdW-DF2. Only bare C atoms and chains become graphite, so any other fragments can jam the face, and delay that by over 100 K.", "rev-vdW-DF2": 398.0, "r²SCAN+rVV10": 473.0, "optB88-vdW": 448.0}, {"member": "Mo(PF3)6", "note": "None up to 923 K in rev-vdW-DF2, r²SCAN+rVV10, optB88-vdW and RPBE."}, {"member": "MoBr4", "note": "None up to 923 K in r²SCAN+rVV10 and RPBE. Any metal from the precursor by itself grows at this compound face's rates, though it would soon cover the face, so such growth may be false. MoBr3 leaves as fast as its vapour pressure in the model allows at 400 °C in r²SCAN+rVV10. That rate is an upper bound, and the pressure can be several powers of ten off, so any etching, onset or end of growth there is unsure.", "rev-vdW-DF2": 648.0, "optB88-vdW": 698.0}, {"member": "MoCl4", "note": "None up to 923 K in rev-vdW-DF2, r²SCAN+rVV10, optB88-vdW and RPBE."}, {"member": "MoCl5", "note": "None up to 923 K in rev-vdW-DF2, r²SCAN+rVV10, optB88-vdW and RPBE."}, {"member": "MoF5", "note": "None up to 923 K in rev-vdW-DF2, r²SCAN+rVV10, optB88-vdW and RPBE. MoF4 leaves as fast as its vapour pressure in the model allows at 100 °C in rev-vdW-DF2; 150 °C in optB88-vdW. That rate is an upper bound, and the pressure can be several powers of ten off, so any etching, onset or end of growth there is unsure. Near or below the simulated amounts of F*, DFT's layers rebuild the face or react, so their saturation is unsure, and a real face may go on reacting."}, {"member": "MoF6", "note": "None up to 923 K in rev-vdW-DF2, r²SCAN+rVV10, optB88-vdW and RPBE. Near or below the simulated amounts of F*, DFT's layers rebuild the face or react, so their saturation is unsure, and a real face may go on reacting."}, {"member": "MoH2Cp2", "note": "No temperature can be given in rev-vdW-DF2, r²SCAN+rVV10 and RPBE. With shared crowding, 773 K. Any metal from the precursor by itself grows at this compound face's rates, though it would soon cover the face, so such growth may be false. The precursor's carbon has no sink in the model's main runs, so any that stays shuts the face, and limits the growth by assumption. A lack of deposition by the precursor alone, or a window's upper end, is therefore no sign that it's stable. In the other limit, if its carbon can also become graphite with no barrier, which may be too easy, the precursor alone first goes on depositing at 500 °C in rev-vdW-DF2. Only bare C atoms and chains become graphite, so any other fragments can jam the face, and delay that by over 100 K.", "optB88-vdW": 873.0}, {"member": "MoI4", "note": "Any metal from the precursor by itself grows at this compound face's rates, though it would soon cover the face, so such growth may be false. MoI3 leaves as fast as its vapour pressure in the model allows at 425 to 450 °C in r²SCAN+rVV10. That rate is an upper bound, and the pressure can be several powers of ten off, so any etching, onset or end of growth there is unsure. In rev-vdW-DF2 MoI4's dose is over 10,000 times its vapour pressure at 50 to 75 °C, so it would probably just condense there. The model doesn't let it, so any growth there may be false.", "rev-vdW-DF2": 423.0, "r²SCAN+rVV10": 498.0, "optB88-vdW": 448.0, "RPBE": 398.0}, {"member": "MoO2Br2", "note": "None up to 923 K in rev-vdW-DF2, r²SCAN+rVV10, optB88-vdW and RPBE. SiO leaves as fast as its vapour pressure in the model allows at 550 °C in rev-vdW-DF2; 425 °C in RPBE. That rate is an upper bound, and the pressure can be several powers of ten off, so any etching, onset or end of growth there is unsure. Near or below the simulated amounts of O*, DFT's layers rebuild the face or react, so their saturation is unsure, and a real face may go on reacting."}, {"member": "MoO2Cl2", "note": "None up to 923 K in rev-vdW-DF2, r²SCAN+rVV10, optB88-vdW and RPBE. SiO leaves as fast as its vapour pressure in the model allows at 550 °C in rev-vdW-DF2; 425 °C in RPBE. That rate is an upper bound, and the pressure can be several powers of ten off, so any etching, onset or end of growth there is unsure. Near or below the simulated amounts of O*, DFT's layers rebuild the face or react, so their saturation is unsure, and a real face may go on reacting."}, {"member": "MoOCl4", "note": "None up to 923 K in rev-vdW-DF2, r²SCAN+rVV10, optB88-vdW and RPBE. Near or below the simulated amounts of O*, DFT's layers rebuild the face or react, so their saturation is unsure, and a real face may go on reacting."}], "agreement": {"margin": 25.0, "all methods but RPBE": {"on_each_member's_sign": {"agree": 4, "disagree": 0}, "on_each_pair's_order": {"agree": 5, "disagree": 0, "too_close_to_tell": 1}}, "all methods": {"on_each_member's_sign": {"agree": 4, "disagree": 0}, "on_each_pair's_order": {"agree": 5, "disagree": 0, "too_close_to_tell": 1}}, "rev-vdW-DF2 against optB88-vdW": {"on_each_member's_sign": {"agree": 4, "disagree": 0}, "on_each_pair's_order": {"agree": 5, "disagree": 0, "too_close_to_tell": 1}, "mean_difference": -37.5, "mean_absolute_difference_as_percent_of_the_mean_size": 6.9, "mean_absolute_difference_in_changes_between_members_as_percent_of_their_mean_size": 11.4}, "r²SCAN+rVV10 against optB88-vdW": {"on_each_member's_sign": {"agree": 3, "disagree": 0}, "on_each_pair's_order": {"agree": 2, "disagree": 0, "too_close_to_tell": 1}, "mean_difference": 41.7, "mean_absolute_difference_as_percent_of_the_mean_size": 8.5, "mean_absolute_difference_in_changes_between_members_as_percent_of_their_mean_size": 20.0}}}, {"quantity": "the lowest temperature at which one dose of the precursor by itself leaves a C atom a nm² in broken ligands, in K", "methods_and_checks": ["Our own mean-field simulations of thermal ALD on one face of the film, every 25 °C from 50 to 650 °C, with rate constants from plane-wave DFT: rev-vdW-DF2's structures and vibrations, and each functional's single points. Doses are 10 Pa of the precursor for 2 s and 100 Pa of each co-reactant for 10 s. optB88-vdW is close kin to rev-vdW-DF2, and RPBE has no dispersion, which can give a molecule a false barrier to landing. The model has only the film's own surface and buries free carbon only where a quantity says so, so it can miss the decomposition that ends a real window. It assumes that by-products never return, so that an uphill cycle can run, that a dose of Si or B limits itself, and that just one layer of a compound film can react in a cycle, and mixes freely. It also assumes that H and a co-reactant's own species don't crowd the precursor's, though in DFT's layers they do. Many windows rest on that, so a note gives rev-vdW-DF2's value with shared crowding where it differs. Each cycle has its own list of steps, whose choice can change a carbon-bearing precursor's growth hundreds of times, and decide whether there is any. A full layer can jam, since a step's products need their whole size in it, which can give a false lack of growth. Growth can be very sensitive to those sizes: making one residue 7% smaller cut one cycle's a hundredfold, and giving fragments that differ only in H their own sizes, in place of one, moved some onsets by over 200 K, in several functionals alike. Growth counts as the film's where it's near its composition, the precursor doesn't go on depositing with its residues, and no one foreign solid stays favoured, with over one atom a nm² of its foreign elements on the face, through all the doses (in unlimited growth, the precursor's) of the last cycle, or of most of the last ones where they swing. One usually is after some dose, so a real film may be impure. Growth doesn't count as self-limited where a longer dose of the precursor, or of a co-reactant with Al or Zn, was found to raise the deposit steeply, to several layers. All four functionals put every checked deposition from a halide, a carbonyl or RuO4 too far uphill, by about half of its enthalpy's mean size, so a lack of growth, or etching, may be false even where they agree. This model missed our pass mark against published processes (70% of each outcome right, and temperatures within 50 K, better than guessing their median and 75% in order). So did an earlier version, whose cases guided its changes. It ran at its own doses, on flat faces, and is fitted to no case, but wasn't built blind to any. Growth counted, self-limited or not, at any temperature that the paper tried, unless one foreign solid stayed favoured. The figures are rev-vdW-DF2's. Its new cases are too few for a pass. Of 6 processes that grew the metal, it grew it in 3, but all of those are just old cases with one more dose. In 6 that grew an oxide or a nitride, it grew no metal, but nothing else either. For 7 precursors, its temperatures of decomposition were a mean 219 K from the published ones (42% of the absolute temperature; +162 K with its sign), or 120 K (23%; +40 K) if their carbon can become graphite, against 85 K for guessing their median. Many of the published ones are only upper bounds, and one is disputed. On the old cases, which are no test of the changes, it grew the metal in 19 of the 24 that did (RPBE in 4, and rev-vdW-DF2 in 2 if every adsorbate crowds every other), and wrongly in 3 of the 11 that didn't. It was off by 78 K (16%; +58 K) in 18 lowest reported temperatures of growth, against 47 K for guessing, and by 267 K (50%; +255 K) in 8 of decomposition, or 126 K (24%; +37 K) with graphite, against 86 K. Temperatures outside 50 to 650 °C count as those ends, and without graphite 9 of the 15 precursors didn't decompose below 650 °C. Most of the processes that grew the metal burn the ligands of Ru, Rh or Ir, and none confirms the model's growth from a chloride, or of a silicide or an aluminide. The model also missed our pass mark on published processes for Co, Cu, Ni, Pt, W and four nitrides, with no silicide or aluminide among them. They were listed beforehand, but the model was then changed after runs on closely related cycles, and a few weren't calculated. In rev-vdW-DF2 it grew the metal in 13 of 15 that did (7 if every adsorbate crowds every other, and 4 in RPBE), though two of those were only a Cu precursor's own decomposition. The count stayed at 13 until more of nitrogen's steps were added, which made it 14, but that came after these results had been seen, so the gain is no test. It grew the metal in just 2 of 12 more that had been set aside as poorer tests. It grew a conducting nitride in 2 of 10 that did, and only from 450 °C. Of 28 that gave an oxide, another nitride or nothing, it wrongly grew the conductor in 11 (4 with that crowding), and nothing in 14. With O₂ or O₃ as the only co-reactant, all 12 processes of Co, Cu, Ni and W really gave oxides, but it gave the metal in 7. It was off by a mean 122 K (23% of the absolute temperature; +89 K with its sign) in 11 lowest reported temperatures of growth, most of all on the nitrides, against 79 K for guessing their median. In 11 temperatures of decomposition, many only bounds and none on Cu or Ni, it was off by 264 K (51%; +264 K), or 135 K (26%; +84 K) with graphite, against 66 K. Those figures count as 650 °C the 2 that didn't grow below that, and the 7 that didn't decompose (1 with graphite)."], "members": [{"member": "Mo((CH3)3CN)2(N(CH3)2)2", "note": "None up to 923 K in RPBE. Perhaps lower in rev-vdW-DF2. Any metal from the precursor by itself grows at this compound face's rates, though it would soon cover the face, so such growth may be false. The precursor's carbon has no sink in the model's main runs, so any that stays shuts the face, and limits the growth by assumption. A lack of deposition by the precursor alone, or a window's upper end, is therefore no sign that it's stable. In the other limit, if its carbon can also become graphite with no barrier, which may be too easy, the precursor alone first goes on depositing at 250 °C in rev-vdW-DF2. Only bare C atoms and chains become graphite, so any other fragments can jam the face, and delay that by over 100 K. Near or below the simulated amounts of N*, DFT's layers rebuild the face or react, so their saturation is unsure, and a real face may go on reacting.", "rev-vdW-DF2": 323.0, "r²SCAN+rVV10": 348.0, "optB88-vdW": 348.0}, {"member": "Mo(C6H6)2", "note": "None up to 923 K in RPBE. Perhaps lower in rev-vdW-DF2, r²SCAN+rVV10 and optB88-vdW. The precursor's carbon has no sink in the model's main runs, so any that stays shuts the face, and limits the growth by assumption. A lack of deposition by the precursor alone, or a window's upper end, is therefore no sign that it's stable. In the other limit, if its carbon can also become graphite with no barrier, which may be too easy, the precursor alone first goes on depositing at 300 °C in rev-vdW-DF2. Only bare C atoms and chains become graphite, so any other fragments can jam the face, and delay that by over 100 K.", "rev-vdW-DF2": 323.0, "r²SCAN+rVV10": 323.0, "optB88-vdW": 323.0}, {"member": "Mo(CO)6", "note": "None up to 923 K in rev-vdW-DF2, r²SCAN+rVV10, optB88-vdW and RPBE. Any metal from the precursor by itself grows at this compound face's rates, though it would soon cover the face, so such growth may be false. The precursor's carbon has no sink in the model's main runs, so any that stays shuts the face, and limits the growth by assumption. A lack of deposition by the precursor alone, or a window's upper end, is therefore no sign that it's stable. In the other limit, if its carbon can also become graphite with no barrier, which may be too easy, the precursor alone still stops up to 650 °C in rev-vdW-DF2. Other residues, or fragments that don't reach bare C, can still shut the face, so that is no sign of stability either."}, {"member": "Mo(N(CH3)2)4", "note": "None up to 923 K in RPBE. Perhaps lower in rev-vdW-DF2, r²SCAN+rVV10 and optB88-vdW. Any metal from the precursor by itself grows at this compound face's rates, though it would soon cover the face, so such growth may be false. At 150 °C in optB88-vdW the deposit rises in step with the precursor's dose, though the precursor alone deposits almost nothing. That run has only the shared steps, and may crowd the precursor's own O, N or Si differently, so either result may be false. The precursor's carbon has no sink in the model's main runs, so any that stays shuts the face, and limits the growth by assumption. A lack of deposition by the precursor alone, or a window's upper end, is therefore no sign that it's stable. In the other limit, if its carbon can also become graphite with no barrier, which may be too easy, the precursor alone first goes on depositing at 100 °C in rev-vdW-DF2. Only bare C atoms and chains become graphite, so any other fragments can jam the face, and delay that by over 100 K.", "rev-vdW-DF2": 323.0, "r²SCAN+rVV10": 323.0, "optB88-vdW": 323.0}, {"member": "MoH2Cp2", "note": "Perhaps lower in rev-vdW-DF2, r²SCAN+rVV10 and optB88-vdW. Any metal from the precursor by itself grows at this compound face's rates, though it would soon cover the face, so such growth may be false. The precursor's carbon has no sink in the model's main runs, so any that stays shuts the face, and limits the growth by assumption. A lack of deposition by the precursor alone, or a window's upper end, is therefore no sign that it's stable. In the other limit, if its carbon can also become graphite with no barrier, which may be too easy, the precursor alone first goes on depositing at 500 °C in rev-vdW-DF2. Only bare C atoms and chains become graphite, so any other fragments can jam the face, and delay that by over 100 K.", "rev-vdW-DF2": 323.0, "r²SCAN+rVV10": 323.0, "optB88-vdW": 323.0, "RPBE": 923.0}], "agreement": {"margin": 25.0, "all methods but RPBE": {"on_each_member's_sign": {"agree": 4, "disagree": 0}, "on_each_pair's_order": {"agree": 0, "disagree": 0, "too_close_to_tell": 6}}, "all methods": {"on_each_member's_sign": {"agree": 4, "disagree": 0}, "on_each_pair's_order": {"agree": 0, "disagree": 0, "too_close_to_tell": 6}}, "r²SCAN+rVV10 against rev-vdW-DF2": {"on_each_member's_sign": {"agree": 4, "disagree": 0}, "on_each_pair's_order": {"agree": 0, "disagree": 0, "too_close_to_tell": 6}, "mean_difference": 6.25, "mean_absolute_difference_as_percent_of_the_mean_size": 1.9, "mean_absolute_difference_in_changes_between_members_as_percent_of_their_mean_size": null}, "optB88-vdW against rev-vdW-DF2": {"on_each_member's_sign": {"agree": 4, "disagree": 0}, "on_each_pair's_order": {"agree": 0, "disagree": 0, "too_close_to_tell": 6}, "mean_difference": 6.25, "mean_absolute_difference_as_percent_of_the_mean_size": 1.9, "mean_absolute_difference_in_changes_between_members_as_percent_of_their_mean_size": null}}}, {"quantity": "the lowest temperature at which the precursor by itself goes on depositing if its carbon can also become graphite with no barrier, in K", "methods_and_checks": ["Our own mean-field simulations of thermal ALD on one face of the film, every 25 °C from 50 to 650 °C, with rate constants from plane-wave DFT: rev-vdW-DF2's structures and vibrations, and each functional's single points. Doses are 10 Pa of the precursor for 2 s and 100 Pa of each co-reactant for 10 s. optB88-vdW is close kin to rev-vdW-DF2, and RPBE has no dispersion, which can give a molecule a false barrier to landing. The model has only the film's own surface and buries free carbon only where a quantity says so, so it can miss the decomposition that ends a real window. It assumes that by-products never return, so that an uphill cycle can run, that a dose of Si or B limits itself, and that just one layer of a compound film can react in a cycle, and mixes freely. It also assumes that H and a co-reactant's own species don't crowd the precursor's, though in DFT's layers they do. Many windows rest on that, so a note gives rev-vdW-DF2's value with shared crowding where it differs. Each cycle has its own list of steps, whose choice can change a carbon-bearing precursor's growth hundreds of times, and decide whether there is any. A full layer can jam, since a step's products need their whole size in it, which can give a false lack of growth. Growth can be very sensitive to those sizes: making one residue 7% smaller cut one cycle's a hundredfold, and giving fragments that differ only in H their own sizes, in place of one, moved some onsets by over 200 K, in several functionals alike. Growth counts as the film's where it's near its composition, the precursor doesn't go on depositing with its residues, and no one foreign solid stays favoured, with over one atom a nm² of its foreign elements on the face, through all the doses (in unlimited growth, the precursor's) of the last cycle, or of most of the last ones where they swing. One usually is after some dose, so a real film may be impure. Growth doesn't count as self-limited where a longer dose of the precursor, or of a co-reactant with Al or Zn, was found to raise the deposit steeply, to several layers. All four functionals put every checked deposition from a halide, a carbonyl or RuO4 too far uphill, by about half of its enthalpy's mean size, so a lack of growth, or etching, may be false even where they agree. This model missed our pass mark against published processes (70% of each outcome right, and temperatures within 50 K, better than guessing their median and 75% in order). So did an earlier version, whose cases guided its changes. It ran at its own doses, on flat faces, and is fitted to no case, but wasn't built blind to any. Growth counted, self-limited or not, at any temperature that the paper tried, unless one foreign solid stayed favoured. The figures are rev-vdW-DF2's. Its new cases are too few for a pass. Of 6 processes that grew the metal, it grew it in 3, but all of those are just old cases with one more dose. In 6 that grew an oxide or a nitride, it grew no metal, but nothing else either. For 7 precursors, its temperatures of decomposition were a mean 219 K from the published ones (42% of the absolute temperature; +162 K with its sign), or 120 K (23%; +40 K) if their carbon can become graphite, against 85 K for guessing their median. Many of the published ones are only upper bounds, and one is disputed. On the old cases, which are no test of the changes, it grew the metal in 19 of the 24 that did (RPBE in 4, and rev-vdW-DF2 in 2 if every adsorbate crowds every other), and wrongly in 3 of the 11 that didn't. It was off by 78 K (16%; +58 K) in 18 lowest reported temperatures of growth, against 47 K for guessing, and by 267 K (50%; +255 K) in 8 of decomposition, or 126 K (24%; +37 K) with graphite, against 86 K. Temperatures outside 50 to 650 °C count as those ends, and without graphite 9 of the 15 precursors didn't decompose below 650 °C. Most of the processes that grew the metal burn the ligands of Ru, Rh or Ir, and none confirms the model's growth from a chloride, or of a silicide or an aluminide. The model also missed our pass mark on published processes for Co, Cu, Ni, Pt, W and four nitrides, with no silicide or aluminide among them. They were listed beforehand, but the model was then changed after runs on closely related cycles, and a few weren't calculated. In rev-vdW-DF2 it grew the metal in 13 of 15 that did (7 if every adsorbate crowds every other, and 4 in RPBE), though two of those were only a Cu precursor's own decomposition. The count stayed at 13 until more of nitrogen's steps were added, which made it 14, but that came after these results had been seen, so the gain is no test. It grew the metal in just 2 of 12 more that had been set aside as poorer tests. It grew a conducting nitride in 2 of 10 that did, and only from 450 °C. Of 28 that gave an oxide, another nitride or nothing, it wrongly grew the conductor in 11 (4 with that crowding), and nothing in 14. With O₂ or O₃ as the only co-reactant, all 12 processes of Co, Cu, Ni and W really gave oxides, but it gave the metal in 7. It was off by a mean 122 K (23% of the absolute temperature; +89 K with its sign) in 11 lowest reported temperatures of growth, most of all on the nitrides, against 79 K for guessing their median. In 11 temperatures of decomposition, many only bounds and none on Cu or Ni, it was off by 264 K (51%; +264 K), or 135 K (26%; +84 K) with graphite, against 66 K. Those figures count as 650 °C the 2 that didn't grow below that, and the 7 that didn't decompose (1 with graphite)."], "members": [{"member": "Mo((CH3)3CN)2(N(CH3)2)2", "note": "No temperature can be given in RPBE. Any metal from the precursor by itself grows at this compound face's rates, though it would soon cover the face, so such growth may be false. The precursor's carbon has no sink in the model's main runs, so any that stays shuts the face, and limits the growth by assumption. A lack of deposition by the precursor alone, or a window's upper end, is therefore no sign that it's stable. In the other limit, if its carbon can also become graphite with no barrier, which may be too easy, the precursor alone first goes on depositing at 250 °C in rev-vdW-DF2. Only bare C atoms and chains become graphite, so any other fragments can jam the face, and delay that by over 100 K. Near or below the simulated amounts of N*, DFT's layers rebuild the face or react, so their saturation is unsure, and a real face may go on reacting.", "rev-vdW-DF2": 523.0, "r²SCAN+rVV10": 623.0, "optB88-vdW": 573.0}, {"member": "Mo(C6H6)2", "note": "No temperature can be given in RPBE. The precursor's carbon has no sink in the model's main runs, so any that stays shuts the face, and limits the growth by assumption. A lack of deposition by the precursor alone, or a window's upper end, is therefore no sign that it's stable. In the other limit, if its carbon can also become graphite with no barrier, which may be too easy, the precursor alone first goes on depositing at 300 °C in rev-vdW-DF2. Only bare C atoms and chains become graphite, so any other fragments can jam the face, and delay that by over 100 K.", "rev-vdW-DF2": 573.0, "r²SCAN+rVV10": 598.0, "optB88-vdW": 598.0}, {"member": "Mo(CO)6", "note": "No temperature can be given in rev-vdW-DF2, r²SCAN+rVV10 and RPBE. Any metal from the precursor by itself grows at this compound face's rates, though it would soon cover the face, so such growth may be false. The precursor's carbon has no sink in the model's main runs, so any that stays shuts the face, and limits the growth by assumption. A lack of deposition by the precursor alone, or a window's upper end, is therefore no sign that it's stable. In the other limit, if its carbon can also become graphite with no barrier, which may be too easy, the precursor alone still stops up to 650 °C in rev-vdW-DF2. Other residues, or fragments that don't reach bare C, can still shut the face, so that is no sign of stability either.", "optB88-vdW": 873.0}, {"member": "Mo(N(CH3)2)4", "note": "No temperature can be given in RPBE. With shared crowding, 423 K. Any metal from the precursor by itself grows at this compound face's rates, though it would soon cover the face, so such growth may be false. At 150 °C in optB88-vdW the deposit rises in step with the precursor's dose, though the precursor alone deposits almost nothing. That run has only the shared steps, and may crowd the precursor's own O, N or Si differently, so either result may be false. The precursor's carbon has no sink in the model's main runs, so any that stays shuts the face, and limits the growth by assumption. A lack of deposition by the precursor alone, or a window's upper end, is therefore no sign that it's stable. In the other limit, if its carbon can also become graphite with no barrier, which may be too easy, the precursor alone first goes on depositing at 100 °C in rev-vdW-DF2. Only bare C atoms and chains become graphite, so any other fragments can jam the face, and delay that by over 100 K.", "rev-vdW-DF2": 373.0, "r²SCAN+rVV10": 448.0, "optB88-vdW": 373.0}, {"member": "MoH2Cp2", "note": "Any metal from the precursor by itself grows at this compound face's rates, though it would soon cover the face, so such growth may be false. The precursor's carbon has no sink in the model's main runs, so any that stays shuts the face, and limits the growth by assumption. A lack of deposition by the precursor alone, or a window's upper end, is therefore no sign that it's stable. In the other limit, if its carbon can also become graphite with no barrier, which may be too easy, the precursor alone first goes on depositing at 500 °C in rev-vdW-DF2. Only bare C atoms and chains become graphite, so any other fragments can jam the face, and delay that by over 100 K.", "rev-vdW-DF2": 773.0, "r²SCAN+rVV10": 848.0, "optB88-vdW": 748.0, "RPBE": 923.0}], "agreement": {"margin": 25.0, "all methods but RPBE": {"on_each_member's_sign": {"agree": 4, "disagree": 0}, "on_each_pair's_order": {"agree": 5, "disagree": 0, "too_close_to_tell": 1}}, "all methods": {"on_each_member's_sign": {"agree": 4, "disagree": 0}, "on_each_pair's_order": {"agree": 5, "disagree": 0, "too_close_to_tell": 1}}, "rev-vdW-DF2 against optB88-vdW": {"on_each_member's_sign": {"agree": 4, "disagree": 0}, "on_each_pair's_order": {"agree": 5, "disagree": 0, "too_close_to_tell": 1}, "mean_difference": -12.5, "mean_absolute_difference_as_percent_of_the_mean_size": 4.4, "mean_absolute_difference_in_changes_between_members_as_percent_of_their_mean_size": 21.7}, "r²SCAN+rVV10 against optB88-vdW": {"on_each_member's_sign": {"agree": 4, "disagree": 0}, "on_each_pair's_order": {"agree": 5, "disagree": 0, "too_close_to_tell": 1}, "mean_difference": 56.2, "mean_absolute_difference_as_percent_of_the_mean_size": 9.8, "mean_absolute_difference_in_changes_between_members_as_percent_of_their_mean_size": 28.3}}}, {"quantity": "the width of the film's window of self-limited growth up to 400 °C, in K (25 for each temperature in it)", "methods_and_checks": ["Our own mean-field simulations of thermal ALD on one face of the film, every 25 °C from 50 to 650 °C, with rate constants from plane-wave DFT: rev-vdW-DF2's structures and vibrations, and each functional's single points. Doses are 10 Pa of the precursor for 2 s and 100 Pa of each co-reactant for 10 s. optB88-vdW is close kin to rev-vdW-DF2, and RPBE has no dispersion, which can give a molecule a false barrier to landing. The model has only the film's own surface and buries free carbon only where a quantity says so, so it can miss the decomposition that ends a real window. It assumes that by-products never return, so that an uphill cycle can run, that a dose of Si or B limits itself, and that just one layer of a compound film can react in a cycle, and mixes freely. It also assumes that H and a co-reactant's own species don't crowd the precursor's, though in DFT's layers they do. Many windows rest on that, so a note gives rev-vdW-DF2's value with shared crowding where it differs. Each cycle has its own list of steps, whose choice can change a carbon-bearing precursor's growth hundreds of times, and decide whether there is any. A full layer can jam, since a step's products need their whole size in it, which can give a false lack of growth. Growth can be very sensitive to those sizes: making one residue 7% smaller cut one cycle's a hundredfold, and giving fragments that differ only in H their own sizes, in place of one, moved some onsets by over 200 K, in several functionals alike. Growth counts as the film's where it's near its composition, the precursor doesn't go on depositing with its residues, and no one foreign solid stays favoured, with over one atom a nm² of its foreign elements on the face, through all the doses (in unlimited growth, the precursor's) of the last cycle, or of most of the last ones where they swing. One usually is after some dose, so a real film may be impure. Growth doesn't count as self-limited where a longer dose of the precursor, or of a co-reactant with Al or Zn, was found to raise the deposit steeply, to several layers. All four functionals put every checked deposition from a halide, a carbonyl or RuO4 too far uphill, by about half of its enthalpy's mean size, so a lack of growth, or etching, may be false even where they agree. This model missed our pass mark against published processes (70% of each outcome right, and temperatures within 50 K, better than guessing their median and 75% in order). So did an earlier version, whose cases guided its changes. It ran at its own doses, on flat faces, and is fitted to no case, but wasn't built blind to any. Growth counted, self-limited or not, at any temperature that the paper tried, unless one foreign solid stayed favoured. The figures are rev-vdW-DF2's. Its new cases are too few for a pass. Of 6 processes that grew the metal, it grew it in 3, but all of those are just old cases with one more dose. In 6 that grew an oxide or a nitride, it grew no metal, but nothing else either. For 7 precursors, its temperatures of decomposition were a mean 219 K from the published ones (42% of the absolute temperature; +162 K with its sign), or 120 K (23%; +40 K) if their carbon can become graphite, against 85 K for guessing their median. Many of the published ones are only upper bounds, and one is disputed. On the old cases, which are no test of the changes, it grew the metal in 19 of the 24 that did (RPBE in 4, and rev-vdW-DF2 in 2 if every adsorbate crowds every other), and wrongly in 3 of the 11 that didn't. It was off by 78 K (16%; +58 K) in 18 lowest reported temperatures of growth, against 47 K for guessing, and by 267 K (50%; +255 K) in 8 of decomposition, or 126 K (24%; +37 K) with graphite, against 86 K. Temperatures outside 50 to 650 °C count as those ends, and without graphite 9 of the 15 precursors didn't decompose below 650 °C. Most of the processes that grew the metal burn the ligands of Ru, Rh or Ir, and none confirms the model's growth from a chloride, or of a silicide or an aluminide. The model also missed our pass mark on published processes for Co, Cu, Ni, Pt, W and four nitrides, with no silicide or aluminide among them. They were listed beforehand, but the model was then changed after runs on closely related cycles, and a few weren't calculated. In rev-vdW-DF2 it grew the metal in 13 of 15 that did (7 if every adsorbate crowds every other, and 4 in RPBE), though two of those were only a Cu precursor's own decomposition. The count stayed at 13 until more of nitrogen's steps were added, which made it 14, but that came after these results had been seen, so the gain is no test. It grew the metal in just 2 of 12 more that had been set aside as poorer tests. It grew a conducting nitride in 2 of 10 that did, and only from 450 °C. Of 28 that gave an oxide, another nitride or nothing, it wrongly grew the conductor in 11 (4 with that crowding), and nothing in 14. With O₂ or O₃ as the only co-reactant, all 12 processes of Co, Cu, Ni and W really gave oxides, but it gave the metal in 7. It was off by a mean 122 K (23% of the absolute temperature; +89 K with its sign) in 11 lowest reported temperatures of growth, most of all on the nitrides, against 79 K for guessing their median. In 11 temperatures of decomposition, many only bounds and none on Cu or Ni, it was off by 264 K (51%; +264 K), or 135 K (26%; +84 K) with graphite, against 66 K. Those figures count as 650 °C the 2 that didn't grow below that, and the 7 that didn't decompose (1 with graphite)."], "members": [{"member": "Mo((CH3)3CN)2(N(CH3)2)2", "note": "Any metal from the precursor by itself grows at this compound face's rates, though it would soon cover the face, so such growth may be false. The precursor's carbon has no sink in the model's main runs, so any that stays shuts the face, and limits the growth by assumption. A lack of deposition by the precursor alone, or a window's upper end, is therefore no sign that it's stable. In the other limit, if its carbon can also become graphite with no barrier, which may be too easy, the precursor alone first goes on depositing at 250 °C in rev-vdW-DF2. Only bare C atoms and chains become graphite, so any other fragments can jam the face, and delay that by over 100 K. Near or below the simulated amounts of N*, DFT's layers rebuild the face or react, so their saturation is unsure, and a real face may go on reacting.", "rev-vdW-DF2": 0.0, "r²SCAN+rVV10": 0.0, "optB88-vdW": 0.0, "RPBE": 0.0}, {"member": "Mo(C6H6)2", "note": "The precursor's carbon has no sink in the model's main runs, so any that stays shuts the face, and limits the growth by assumption. A lack of deposition by the precursor alone, or a window's upper end, is therefore no sign that it's stable. In the other limit, if its carbon can also become graphite with no barrier, which may be too easy, the precursor alone first goes on depositing at 300 °C in rev-vdW-DF2. Only bare C atoms and chains become graphite, so any other fragments can jam the face, and delay that by over 100 K. ", "rev-vdW-DF2": 0.0, "r²SCAN+rVV10": 0.0, "optB88-vdW": 0.0, "RPBE": 0.0}, {"member": "Mo(CO)6", "note": "Any metal from the precursor by itself grows at this compound face's rates, though it would soon cover the face, so such growth may be false. The precursor's carbon has no sink in the model's main runs, so any that stays shuts the face, and limits the growth by assumption. A lack of deposition by the precursor alone, or a window's upper end, is therefore no sign that it's stable. In the other limit, if its carbon can also become graphite with no barrier, which may be too easy, the precursor alone still stops up to 650 °C in rev-vdW-DF2. Other residues, or fragments that don't reach bare C, can still shut the face, so that is no sign of stability either. ", "rev-vdW-DF2": 0.0, "r²SCAN+rVV10": 0.0, "optB88-vdW": 0.0, "RPBE": 0.0}, {"member": "Mo(N(CH3)2)4", "note": "Any metal from the precursor by itself grows at this compound face's rates, though it would soon cover the face, so such growth may be false. At 150 °C in optB88-vdW the deposit rises in step with the precursor's dose, though the precursor alone deposits almost nothing. That run has only the shared steps, and may crowd the precursor's own O, N or Si differently, so either result may be false. The precursor's carbon has no sink in the model's main runs, so any that stays shuts the face, and limits the growth by assumption. A lack of deposition by the precursor alone, or a window's upper end, is therefore no sign that it's stable. In the other limit, if its carbon can also become graphite with no barrier, which may be too easy, the precursor alone first goes on depositing at 100 °C in rev-vdW-DF2. Only bare C atoms and chains become graphite, so any other fragments can jam the face, and delay that by over 100 K. Growth counts as self-limited at 125 and 275 to 375 °C in optB88-vdW, though it's unlimited at a lower temperature. Only thresholds tell the two apart, so it may still rise in step with the dose.", "rev-vdW-DF2": 0.0, "r²SCAN+rVV10": 0.0, "optB88-vdW": 0.0, "RPBE": 0.0}, {"member": "Mo(PF3)6", "rev-vdW-DF2": 0.0, "r²SCAN+rVV10": 0.0, "optB88-vdW": 0.0, "RPBE": 0.0}, {"member": "MoBr4", "note": "Any metal from the precursor by itself grows at this compound face's rates, though it would soon cover the face, so such growth may be false. MoBr3 leaves as fast as its vapour pressure in the model allows at 400 °C in r²SCAN+rVV10. That rate is an upper bound, and the pressure can be several powers of ten off, so any etching, onset or end of growth there is unsure. In rev-vdW-DF2 at 225 to 400 °C a dose converts or removes nearly all of the main solid in the one layer within reach, so with a deeper reach it might go on.", "rev-vdW-DF2": 0.0, "r²SCAN+rVV10": 0.0, "optB88-vdW": 0.0, "RPBE": 0.0}, {"member": "MoCl4", "note": "In rev-vdW-DF2 at 175 to 400 °C a dose converts or removes nearly all of the main solid in the one layer within reach, so with a deeper reach it might go on.", "rev-vdW-DF2": 0.0, "r²SCAN+rVV10": 0.0, "optB88-vdW": 0.0, "RPBE": 0.0}, {"member": "MoCl5", "note": "MoCl4 leaves as fast as its vapour pressure in the model allows at 75 °C in optB88-vdW. That rate is an upper bound, and the pressure can be several powers of ten off, so any etching, onset or end of growth there is unsure. In rev-vdW-DF2 at 50 to 400 °C a dose converts or removes nearly all of the main solid in the one layer within reach, so with a deeper reach it might go on.", "rev-vdW-DF2": 0.0, "r²SCAN+rVV10": 0.0, "optB88-vdW": 0.0, "RPBE": 0.0}, {"member": "MoF5", "note": "MoF4 leaves as fast as its vapour pressure in the model allows at 100 and 150 °C in rev-vdW-DF2; 200 to 250 °C in r²SCAN+rVV10; 150 to 200 °C in optB88-vdW. That rate is an upper bound, and the pressure can be several powers of ten off, so any etching, onset or end of growth there is unsure. In rev-vdW-DF2 at 175 to 400 °C a dose converts or removes nearly all of the main solid in the one layer within reach, so with a deeper reach it might go on. Near or below the simulated amounts of F*, DFT's layers rebuild the face or react, so their saturation is unsure, and a real face may go on reacting.", "rev-vdW-DF2": 0.0, "r²SCAN+rVV10": 0.0, "optB88-vdW": 0.0, "RPBE": 0.0}, {"member": "MoF6", "note": "MoF4 leaves as fast as its vapour pressure in the model allows at 200 to 225 °C in r²SCAN+rVV10. That rate is an upper bound, and the pressure can be several powers of ten off, so any etching, onset or end of growth there is unsure. In rev-vdW-DF2 at 175 to 400 °C a dose converts or removes nearly all of the main solid in the one layer within reach, so with a deeper reach it might go on. Near or below the simulated amounts of F*, DFT's layers rebuild the face or react, so their saturation is unsure, and a real face may go on reacting.", "rev-vdW-DF2": 0.0, "r²SCAN+rVV10": 0.0, "optB88-vdW": 0.0, "RPBE": 0.0}, {"member": "MoH2Cp2", "note": "Any metal from the precursor by itself grows at this compound face's rates, though it would soon cover the face, so such growth may be false. The precursor's carbon has no sink in the model's main runs, so any that stays shuts the face, and limits the growth by assumption. A lack of deposition by the precursor alone, or a window's upper end, is therefore no sign that it's stable. In the other limit, if its carbon can also become graphite with no barrier, which may be too easy, the precursor alone first goes on depositing at 500 °C in rev-vdW-DF2. Only bare C atoms and chains become graphite, so any other fragments can jam the face, and delay that by over 100 K. ", "rev-vdW-DF2": 0.0, "r²SCAN+rVV10": 0.0, "optB88-vdW": 0.0, "RPBE": 0.0}, {"member": "MoI4", "note": "Any metal from the precursor by itself grows at this compound face's rates, though it would soon cover the face, so such growth may be false. MoI3 leaves as fast as its vapour pressure in the model allows at 425 to 450 °C in r²SCAN+rVV10. That rate is an upper bound, and the pressure can be several powers of ten off, so any etching, onset or end of growth there is unsure. In rev-vdW-DF2 MoI4's dose is over 10,000 times its vapour pressure at 50 to 75 °C, so it would probably just condense there. The model doesn't let it, so any growth there may be false. In rev-vdW-DF2 at 150 to 275 °C a dose converts or removes nearly all of the main solid in the one layer within reach, so with a deeper reach it might go on.", "rev-vdW-DF2": 0.0, "r²SCAN+rVV10": 0.0, "optB88-vdW": 0.0, "RPBE": 0.0}, {"member": "MoO2Br2", "note": "SiO leaves as fast as its vapour pressure in the model allows at 550 to 650 °C in rev-vdW-DF2; 550 to 650 °C in optB88-vdW; 425 to 550 °C in RPBE. That rate is an upper bound, and the pressure can be several powers of ten off, so any etching, onset or end of growth there is unsure. Near or below the simulated amounts of O*, DFT's layers rebuild the face or react, so their saturation is unsure, and a real face may go on reacting.", "rev-vdW-DF2": 0.0, "r²SCAN+rVV10": 0.0, "optB88-vdW": 0.0, "RPBE": 0.0}, {"member": "MoO2Cl2", "note": "SiO leaves as fast as its vapour pressure in the model allows at 550 to 650 °C in rev-vdW-DF2; 550 to 650 °C in optB88-vdW; 425 to 550 °C in RPBE. That rate is an upper bound, and the pressure can be several powers of ten off, so any etching, onset or end of growth there is unsure. Near or below the simulated amounts of O*, DFT's layers rebuild the face or react, so their saturation is unsure, and a real face may go on reacting.", "rev-vdW-DF2": 0.0, "r²SCAN+rVV10": 0.0, "optB88-vdW": 0.0, "RPBE": 0.0}, {"member": "MoOCl4", "note": "MoCl4 or MoOCl3 or SiO leaves as fast as its vapour pressure in the model allows at 550 to 650 °C in rev-vdW-DF2; 50 and 550 to 650 °C in optB88-vdW; 425 to 500 °C in RPBE. That rate is an upper bound, and the pressure can be several powers of ten off, so any etching, onset or end of growth there is unsure. At 100 to 150 °C in RPBE the cycles don't settle, but swing, and their mean is given. Such swings need the model's uniform layer, and may not be real. Up to 400 °C the film is etched as MoOCl3 in only some functionals (100 to 400 °C in RPBE), so that may be their error. In rev-vdW-DF2 at 50 and 200 to 400 °C a dose converts or removes nearly all of the main solid in the one layer within reach, so with a deeper reach it might go on. Near or below the simulated amounts of O*, DFT's layers rebuild the face or react, so their saturation is unsure, and a real face may go on reacting.", "rev-vdW-DF2": 0.0, "r²SCAN+rVV10": 0.0, "optB88-vdW": 0.0, "RPBE": 0.0}], "agreement": {"margin": 25.0, "all methods but RPBE": {"on_each_member's_sign": {"agree": 0, "disagree": 0, "too_close_to_tell": 15}, "on_each_pair's_order": {"agree": 0, "disagree": 0, "too_close_to_tell": 105}}, "all methods": {"on_each_member's_sign": {"agree": 0, "disagree": 0, "too_close_to_tell": 15}, "on_each_pair's_order": {"agree": 0, "disagree": 0, "too_close_to_tell": 105}}, "r²SCAN+rVV10 against rev-vdW-DF2": {"on_each_member's_sign": {"agree": 0, "disagree": 0, "too_close_to_tell": 15}, "on_each_pair's_order": {"agree": 0, "disagree": 0, "too_close_to_tell": 105}, "mean_difference": 0.0, "mean_absolute_difference_as_percent_of_the_mean_size": null, "mean_absolute_difference_in_changes_between_members_as_percent_of_their_mean_size": null}, "optB88-vdW against rev-vdW-DF2": {"on_each_member's_sign": {"agree": 0, "disagree": 0, "too_close_to_tell": 15}, "on_each_pair's_order": {"agree": 0, "disagree": 0, "too_close_to_tell": 105}, "mean_difference": 0.0, "mean_absolute_difference_as_percent_of_the_mean_size": null, "mean_absolute_difference_in_changes_between_members_as_percent_of_their_mean_size": null}, "RPBE against rev-vdW-DF2": {"on_each_member's_sign": {"agree": 0, "disagree": 0, "too_close_to_tell": 15}, "on_each_pair's_order": {"agree": 0, "disagree": 0, "too_close_to_tell": 105}, "mean_difference": 0.0, "mean_absolute_difference_as_percent_of_the_mean_size": null, "mean_absolute_difference_in_changes_between_members_as_percent_of_their_mean_size": null}}}]}